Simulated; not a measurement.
{"material": "I4/mcm RbN₃(001) on Amm2 BaTiO₃(100)", "family": "junctions of semiconductors and insulators", "design": {"substrate": "BaTiO3 Amm2", "film": "RbN3", "fit": 1}, "method": "One abrupt interface between two stoichiometric slabs in vacuum, at 0 K, with the film strained to the substrate. Indices are on the axes of each space group's standard setting. Each crystal was relaxed beforehand in r²SCAN+rVV10 in VASP. The learned potential PET-MAD ranked its faces and endings, and with D3 chose the arrangement, and but for magnetic metals and some other magnets set the film's thinning and inner displacements and each slab's far face, which DFT holds as they are. r²SCAN+rVV10 in our DFT code (PAW, 480 eV, dipole correction) relaxed up to 6 Å on each side of the interface, and the same atoms of each slab alone, for up to three pairs of endings. The values are those of the pair with the highest work of separation less the cost of its two cuts, which is the potential's less what the bare slabs gain in DFT. Band edges are those of the unstrained bulk crystals in HSE06, plus any spin–orbit shift from r²SCAN in VASP, lined up by the atoms' potentials in each slab's middle, and followed to the interface along any field there.", "check_against_measurements": {"summary": "The valence offsets were compared with published measurements on 103 pairs, whatever face was measured, and the conduction offsets on 40, many of them derived from measured gaps. They were 0.91 and 0.93 eV off (root mean square). Half of the valence offsets were within 0.38 eV, but 19 missed by over 1 eV, and the worst by 3.9 eV. Sorted afterwards, those with a face that is said to be made neutral by a partly filled plane, or with a warning of a field, did no better than predicting no change, and those with a gap of over 6 eV were about 1.2 eV off. The work and the dipole are unchecked. About a fifth of the library was added after this comparison: most of its magnets, ordered alloys and semimetals, every crystal of over 24 atoms, and those with Pr, Nd or a noble gas.", "properties": {"valence offset": {"bar": "missed, with a mean error in a change of 0.92 eV, against a bar of 0.35 and 1.76 for predicting no change", "least_change_taken_as_resolved": "0.95 eV"}, "conduction offset": {"bar": "missed, with a mean error in a change of 0.70 eV, against a bar of 0.35 and 1.42 for predicting no change", "least_change_taken_as_resolved": "0.95 eV"}}}, "warnings": ["Nothing tests how far the two crystals would react in time, or whether this interface could be grown. Other faces, endings or oxygen contents can give very different values."], "caution": "Some of these results are doubtful; see the notes after them.", "substrate": {"formula": "BaTiO3", "space_group": "Amm2", "lattice_lengths_A": [3.972, 5.668, 5.683], "face": "(100)", "cells_in_the_ending": 1, "outer_planes_before_relaxing": "TiO₂, BaO at 2.0 Å", "on_the_relaxed_bare_face": "each element's outermost atom lies at a depth of 0.0 Å for O, 0.1 Å for Ti and 1.9 Å for Ba", "hse06_gap_eV": 3.52, "r2scan_rvv10_gap_without_spin_orbit_coupling_eV": 2.44, "spin_orbit_coupling_included": true, "bare_ionisation_energy_eV": 7.51, "bare_electron_affinity_eV": 4.0}, "film": {"formula": "RbN3", "space_group": "I4/mcm", "lattice_lengths_A": [6.255, 6.255, 7.357], "face": "(001)", "cells_in_the_ending": 1, "outer_planes_before_relaxing": "N₃, Rb₂ at 1.8 Å (the cut goes through a plane of N₆, and leaves it partly filled, with N₃)", "on_the_relaxed_bare_face": "each element's outermost atom lies at a depth of 0.0 Å for N and 1.4 Å for Rb", "note": "The lattice lengths are the unstrained crystal's, and the bare levels the strained film's.", "hse06_gap_eV": 5.56, "r2scan_rvv10_gap_without_spin_orbit_coupling_eV": 4.67, "spin_orbit_coupling_included": true, "bare_ionisation_energy_eV": 6.33, "bare_electron_affinity_eV": 0.77}, "fit": "2 cells of RbN₃(001) on 5 of BaTiO₃(100), with [110] along [031], in 80.5 Å² and 205 atoms; the film is strained by +1.6% and +1.3% in the plane and −1.3% along its normal", "values": {"valence_offset_eV": 1.0, "conduction_offset_eV": 3.05, "work_of_separation_J_per_m2": 0.65, "shortest_distance_across_A": 2.27, "interface_dipole_eV": -0.18, "alignment": "staggered (type II), with the lower conduction edge in BaTiO₃ and the higher valence edge in RbN₃"}, "standard_errors": {}, "definitions": {"valence_offset_eV": "The film's valence edge less the substrate's.", "conduction_offset_eV": "The film's conduction edge less the substrate's.", "work_of_separation_J_per_m2": "The energy to part the interface into two relaxed slabs, with the film still strained.", "shortest_distance_across_A": "The shortest distance between an atom of the substrate and one of the film.", "interface_dipole_eV": "How far joining raises the film's levels against the substrate's, from where a common vacuum level puts them."}, "search": ["the learned potential PET-MAD, with D3's dispersion, relaxed 32 placings of 4 pairs of endings, and has a work of separation of 0.69 J/m² for this one", "BaTiO₃ ends, before relaxing and in one cell of its face, in TiO₂, BaO at 2.0 Å", "RbN₃ ends, before relaxing and in one cell of its face, in N₃, Rb₂ at 1.8 Å (the cut goes through a plane of N₆, and leaves it partly filled, with N₃)"], "other_endings": ["in the same DFT with RbN₃ ending in Rb, N₆ at 1.8 Å (the cut goes through a plane of Rb₂, and leaves it partly filled, with Rb), which ranks 0.21 J/m² behind: valence offset +1.91 eV, conduction offset +3.95 eV, dipole −2.09 eV and work of separation 0.46 J/m², with a bare ionisation energy of 3.51 eV for RbN₃ and N–Ti nearest across (its joined cell's furthest atom, of N, moved 2.13 Å; less sure, for a rearranged joined cell)", "in the same DFT with BaTiO₃ ending in BaO, TiO₂ at 2.0 Å, which ranks 0.39 J/m² behind: valence offset −2.37 eV, conduction offset −0.32 eV, dipole +0.05 eV and work of separation 0.26 J/m², with a bare ionisation energy of 3.91 eV for BaTiO₃ and N–O nearest across (its joined cell's furthest atom, of N, moved 0.93 Å)"], "bonding": "shortest distance across 2.27 Å (N–Ti, the film's atom first); contacts within 1.17 times their covalent radii and 0.7 Å of both atoms' shortest: N–Ti 5.0 per nm² at 2.27–2.52 Å, Rb–O 2.5 per nm² at 2.98–3.07 Å", "structure": {"cell_A": [[-8.016, 4.013, 0.0], [-4.035, -8.027, 0.0], [0.0, 0.0, 50.4]], "symbols": "Ba O Ti O O Ba O Ti O O Ba O Ti O O Ba O Ti O O Ba O Ti O O Ba O Ti O O Ba O Ti O O Ba O Ti O O Ba O Ti O O Ba O Ti O O Ba O Ti O O Ba O Ti O O Ba O Ti O O Ba O Ti O O Ba O Ti O O Ba O Ti O O Ba O Ti O O Ba O Ti O O Ba O Ti O O Ba O Ti O O Ba O Ti O O Ba O Ti O O Ba O Ti O O Ba O Ti O O Ba O Ti O O N N N Rb Rb N N N N N N Rb Rb N N N N N N Rb Rb N N N N N N Rb Rb N N N N N N Rb Rb N N N N N N Rb Rb N N N N N N Rb Rb N N N N N N Rb Rb N N N N N N Rb Rb N N N N N N Rb Rb N N N", "substrate_atoms": 125, "positions_from_the_learned_potential_A": [[-8.03, -4.02, 6.56], [-5.97, -1.95, 6.51], [-6.05, -2.04, 8.4], [-5.99, -3.95, 8.42], [-7.97, -1.97, 8.42], [-8.03, -4.01, 10.46], [-5.97, -1.95, 10.45], [-6.07, -2.05, 12.42], [-5.98, -3.93, 12.42], [-7.95, -1.96, 12.42], [-8.03, -4.01, 14.4], [-5.97, -1.95, 14.4], [-6.07, -2.05, 16.39], [-5.98, -3.93, 16.39], [-7.95, -1.96, 16.39], [-8.03, -4.01, 18.37], [-5.97, -1.95, 18.37], [-6.08, -2.07, 20.31], [-5.98, -3.91, 20.35], [-7.92, -1.95, 20.35], [-8.06, -3.99, 22.39], [-5.96, -1.95, 22.34], [-6.06, -2.08, 24.19], [-5.94, -3.89, 24.36], [-7.84, -1.91, 24.39], [-8.02, -0.0, 6.56], [-5.96, 2.06, 6.51], [-6.04, 1.97, 8.4], [-5.98, 0.07, 8.42], [-7.96, 2.05, 8.42], [-8.02, 0.0, 10.46], [-5.96, 2.06, 10.45], [-6.06, 1.97, 12.42], [-5.97, 0.08, 12.42], [-7.94, 2.06, 12.42], [-8.02, 0.01, 14.4], [-5.96, 2.06, 14.4], [-6.06, 1.97, 16.39], [-5.97, 0.08, 16.39], [-7.94, 2.06, 16.39], [-8.02, 0.01, 18.37], [-5.96, 2.06, 18.37], [-6.08, 1.96, 20.36], [-5.96, 0.1, 20.36], [-7.93, 2.06, 20.35], [-8.0, -0.01, 22.38], [-6.02, 2.06, 22.35], [-6.07, 1.92, 24.28], [-5.92, 0.11, 24.42], [-7.89, 2.06, 24.41], [-4.02, -4.02, 6.56], [-1.96, -1.95, 6.51], [-2.04, -2.04, 8.4], [-9.99, 0.07, 8.42], [-3.95, -1.97, 8.42], [-4.02, -4.01, 10.46], [-1.96, -1.95, 10.45], [-2.05, -2.05, 12.42], [-9.98, 0.08, 12.42], [-3.94, -1.96, 12.42], [-4.02, -4.01, 14.4], [-1.96, -1.95, 14.4], [-2.05, -2.05, 16.39], [-9.98, 0.08, 16.39], [-3.94, -1.96, 16.39], [-4.02, -4.01, 18.37], [-1.96, -1.95, 18.37], [-2.06, -2.06, 20.34], [-9.97, 0.11, 20.38], [-3.92, -1.95, 20.35], [-4.02, -4.02, 22.38], [-1.95, -1.87, 22.35], [-2.05, -2.11, 24.23], [-9.97, 0.12, 24.07], [-3.87, -1.92, 24.41], [-4.01, -0.0, 6.56], [-5.98, -5.96, 6.51], [-6.06, -6.05, 8.4], [-1.97, 0.07, 8.42], [-7.98, -5.98, 8.42], [-4.01, 0.0, 10.46], [-5.98, -5.96, 10.45], [-6.08, -6.06, 12.42], [-1.96, 0.08, 12.42], [-7.96, -5.97, 12.42], [-4.01, 0.01, 14.4], [-5.98, -5.97, 14.4], [-6.08, -6.06, 16.39], [-1.96, 0.08, 16.39], [-7.96, -5.97, 16.39], [-4.01, 0.01, 18.37], [-5.98, -5.97, 18.37], [-6.09, -6.08, 20.35], [-1.95, 0.1, 20.35], [-7.94, -5.96, 20.38], [-4.0, -0.0, 22.39], [-5.91, -5.97, 22.33], [-6.14, -6.05, 24.22], [-1.95, 0.17, 24.44], [-7.94, -5.96, 24.06], [-8.01, 4.01, 6.56], [-9.98, -1.95, 6.51], [-10.07, -2.04, 8.4], [-10.0, -3.95, 8.42], [-3.96, -5.98, 8.42], [-12.04, -4.01, 10.46], [-9.98, -1.95, 10.45], [-10.08, -2.05, 12.42], [-10.0, -3.93, 12.42], [-3.95, -5.97, 12.42], [-12.05, -4.01, 14.4], [-9.98, -1.95, 14.4], [-10.08, -2.05, 16.39], [-10.0, -3.93, 16.39], [-3.95, -5.97, 16.39], [-12.05, -4.01, 18.37], [-9.98, -1.95, 18.37], [-10.11, -2.07, 20.37], [-9.99, -3.93, 20.36], [-3.93, -5.96, 20.35], [-12.04, -4.0, 22.46], [-9.98, -1.98, 22.34], [-10.13, -2.04, 24.3], [-9.96, -3.83, 24.38], [-3.91, -5.92, 24.38], [-9.7, -0.41, 43.89], [-2.74, -3.89, 43.89], [-2.62, 1.07, 43.88], [-4.71, -5.41, 42.41], [-2.69, -1.41, 42.41], [-5.7, -2.41, 40.53], [-9.72, -0.41, 40.6], [-0.72, 0.13, 40.53], [-4.66, -2.95, 40.54], [-4.23, 0.55, 40.6], [-9.18, 0.64, 40.61], [-2.7, -1.41, 38.73], [-4.71, -5.42, 38.69], [-9.72, -0.4, 36.89], [-5.71, -2.41, 36.89], [-2.72, -3.81, 36.89], [-2.68, 1.0, 36.89], [-8.31, 2.6, 36.89], [-5.1, -1.39, 36.89], [-4.71, -5.42, 35.1], [-2.7, -1.41, 35.06], [-5.71, -2.41, 33.26], [-9.72, -0.4, 33.26], [-0.7, 0.2, 33.26], [-4.69, -3.01, 33.26], [-4.3, 0.59, 33.26], [-9.11, 0.61, 33.26], [-2.71, -1.38, 31.3], [-4.74, -5.43, 31.43], [-9.73, -0.42, 29.71], [-5.75, -2.34, 29.43], [-2.77, -3.93, 29.76], [-2.59, 1.11, 29.56], [-8.18, 2.62, 29.68], [-5.3, -1.27, 29.26], [-4.52, -5.33, 27.76], [-3.46, -0.55, 27.04], [-9.96, -0.0, 26.52], [-5.26, 2.18, 26.37], [-1.96, -2.85, 26.57], [-3.67, 1.6, 43.89], [-4.73, 2.13, 43.89], [-8.65, -0.93, 43.88], [-6.7, 0.61, 42.41], [-8.72, -3.41, 42.41], [-7.69, 3.61, 40.53], [-3.69, 1.6, 40.6], [-6.75, -1.87, 40.53], [-6.65, 3.07, 40.54], [-10.25, -1.45, 40.6], [-7.19, -5.38, 40.61], [-8.72, -3.41, 38.73], [-6.71, 0.6, 38.69], [-3.69, 1.6, 36.89], [-7.7, 3.61, 36.89], [-4.71, 2.21, 36.89], [-8.7, -1.01, 36.89], [-6.32, -3.42, 36.89], [-11.13, -3.4, 36.89], [-6.7, 0.6, 35.1], [-8.72, -3.41, 35.06], [-7.7, 3.61, 33.26], [-3.69, 1.6, 33.26], [-6.73, -1.8, 33.26], [-6.68, 3.01, 33.26], [-10.33, -1.42, 33.26], [-7.12, -5.41, 33.26], [-8.73, -3.41, 31.46], [-6.68, 0.62, 31.38], [-3.64, 1.66, 29.59], [-7.65, 3.66, 29.59], [-4.68, 2.19, 29.61], [-8.67, -0.93, 29.67], [-6.2, -3.42, 29.59], [-11.15, -3.32, 29.49], [-7.25, 0.69, 27.61], [-8.63, -3.28, 27.8], [-8.13, -5.76, 26.47], [-9.91, -1.17, 26.43], [-6.97, -5.69, 26.53]], "relaxed_positions_A": [[-8.03, -4.02, 6.56], [-5.97, -1.95, 6.51], [-6.05, -2.04, 8.4], [-5.99, -3.95, 8.42], [-7.97, -1.97, 8.42], [-8.03, -4.01, 10.46], [-5.97, -1.95, 10.45], [-6.07, -2.05, 12.42], [-5.98, -3.93, 12.42], [-7.95, -1.96, 12.42], [-8.03, -4.01, 14.4], [-5.97, -1.95, 14.4], [-6.07, -2.05, 16.39], [-5.98, -3.93, 16.39], [-7.95, -1.96, 16.39], [-8.03, -4.01, 18.37], [-5.97, -1.95, 18.37], [-6.08, -2.06, 20.31], [-5.98, -3.91, 20.35], [-7.93, -1.95, 20.35], [-8.06, -3.98, 22.4], [-5.96, -1.95, 22.35], [-6.06, -2.07, 24.2], [-5.94, -3.89, 24.36], [-7.84, -1.9, 24.4], [-8.02, -0.0, 6.56], [-5.96, 2.06, 6.51], [-6.04, 1.97, 8.4], [-5.98, 0.07, 8.42], [-7.96, 2.05, 8.42], [-8.02, 0.0, 10.46], [-5.96, 2.06, 10.45], [-6.06, 1.97, 12.42], [-5.97, 0.08, 12.42], [-7.94, 2.06, 12.42], [-8.02, 0.01, 14.4], [-5.96, 2.06, 14.4], [-6.06, 1.97, 16.39], [-5.97, 0.08, 16.39], [-7.94, 2.06, 16.39], [-8.02, 0.01, 18.37], [-5.96, 2.06, 18.37], [-6.08, 1.96, 20.35], [-5.96, 0.1, 20.36], [-7.94, 2.06, 20.35], [-8.0, -0.01, 22.39], [-6.02, 2.05, 22.36], [-6.06, 1.92, 24.28], [-5.91, 0.11, 24.43], [-7.89, 2.06, 24.42], [-4.02, -4.02, 6.56], [-1.96, -1.95, 6.51], [-2.04, -2.04, 8.4], [-9.99, 0.07, 8.42], [-3.95, -1.97, 8.42], [-4.02, -4.01, 10.46], [-1.96, -1.95, 10.45], [-2.05, -2.05, 12.42], [-9.98, 0.08, 12.42], [-3.94, -1.96, 12.42], [-4.02, -4.01, 14.4], [-1.96, -1.95, 14.4], [-2.05, -2.05, 16.39], [-9.98, 0.08, 16.39], [-3.94, -1.96, 16.39], [-4.02, -4.01, 18.37], [-1.96, -1.95, 18.37], [-2.06, -2.05, 20.34], [-9.97, 0.11, 20.38], [-3.92, -1.95, 20.35], [-4.02, -4.02, 22.39], [-1.94, -1.87, 22.35], [-2.04, -2.11, 24.23], [-9.96, 0.13, 24.07], [-3.87, -1.92, 24.41], [-4.01, -0.0, 6.56], [-5.98, -5.96, 6.51], [-6.06, -6.05, 8.4], [-1.97, 0.07, 8.42], [-7.98, -5.98, 8.42], [-4.01, 0.0, 10.46], [-5.98, -5.96, 10.45], [-6.08, -6.06, 12.42], [-1.96, 0.08, 12.42], [-7.96, -5.97, 12.42], [-4.01, 0.01, 14.4], [-5.98, -5.97, 14.4], [-6.08, -6.06, 16.39], [-1.96, 0.08, 16.39], [-7.96, -5.97, 16.39], [-4.01, 0.01, 18.37], [-5.98, -5.97, 18.37], [-6.09, -6.08, 20.35], [-1.95, 0.1, 20.35], [-7.95, -5.96, 20.38], [-4.0, -0.0, 22.4], [-5.91, -5.97, 22.33], [-6.13, -6.04, 24.22], [-1.95, 0.18, 24.45], [-7.94, -5.96, 24.06], [-8.01, 4.01, 6.56], [-9.98, -1.95, 6.51], [-10.07, -2.04, 8.4], [-10.0, -3.95, 8.42], [-3.96, -5.98, 8.42], [-12.04, -4.01, 10.46], [-9.98, -1.95, 10.45], [-10.08, -2.05, 12.42], [-10.0, -3.93, 12.42], [-3.95, -5.97, 12.42], [-12.05, -4.01, 14.4], [-9.98, -1.95, 14.4], [-10.08, -2.05, 16.39], [-10.0, -3.93, 16.39], [-3.95, -5.97, 16.39], [-12.05, -4.01, 18.37], [-9.98, -1.95, 18.37], [-10.1, -2.07, 20.37], [-9.99, -3.93, 20.36], [-3.93, -5.96, 20.35], [-12.04, -4.0, 22.47], [-9.99, -1.98, 22.34], [-10.13, -2.04, 24.3], [-9.95, -3.83, 24.38], [-3.91, -5.91, 24.39], [-9.7, -0.41, 43.81], [-2.73, -3.9, 43.81], [-2.62, 1.07, 43.8], [-4.71, -5.42, 42.34], [-2.69, -1.41, 42.33], [-5.7, -2.41, 40.45], [-9.71, -0.41, 40.53], [-0.72, 0.13, 40.45], [-4.65, -2.95, 40.46], [-4.23, 0.55, 40.52], [-9.17, 0.63, 40.53], [-2.69, -1.41, 38.65], [-4.71, -5.43, 38.61], [-9.71, -0.41, 36.81], [-5.71, -2.42, 36.81], [-2.72, -3.82, 36.81], [-2.67, 0.99, 36.81], [-8.3, 2.59, 36.81], [-5.1, -1.4, 36.81], [-4.71, -5.43, 35.02], [-2.69, -1.41, 34.98], [-5.71, -2.42, 33.18], [-9.71, -0.41, 33.18], [-0.7, 0.2, 33.18], [-4.69, -3.02, 33.18], [-4.3, 0.58, 33.18], [-9.11, 0.61, 33.18], [-2.71, -1.39, 31.27], [-4.73, -5.44, 31.39], [-9.73, -0.43, 29.71], [-5.75, -2.34, 29.4], [-2.77, -3.93, 29.73], [-2.6, 1.1, 29.54], [-8.17, 2.61, 29.67], [-5.32, -1.26, 29.21], [-4.5, -5.35, 27.76], [-3.49, -0.52, 27.01], [-9.97, -0.01, 26.54], [-5.27, 2.18, 26.39], [-1.98, -2.86, 26.6], [-3.67, 1.6, 43.81], [-4.72, 2.12, 43.81], [-8.65, -0.94, 43.8], [-6.7, 0.6, 42.34], [-8.72, -3.42, 42.33], [-7.69, 3.61, 40.45], [-3.69, 1.59, 40.53], [-6.75, -1.88, 40.45], [-6.65, 3.07, 40.46], [-10.25, -1.46, 40.52], [-7.18, -5.39, 40.53], [-8.72, -3.42, 38.65], [-6.7, 0.59, 38.61], [-3.69, 1.6, 36.81], [-7.7, 3.6, 36.81], [-4.71, 2.2, 36.81], [-8.7, -1.01, 36.81], [-6.31, -3.43, 36.81], [-11.12, -3.41, 36.81], [-6.7, 0.59, 35.02], [-8.72, -3.42, 34.98], [-7.7, 3.6, 33.18], [-3.69, 1.6, 33.18], [-6.72, -1.81, 33.18], [-6.68, 3.0, 33.18], [-10.32, -1.42, 33.18], [-7.12, -5.41, 33.18], [-8.72, -3.42, 31.44], [-6.67, 0.6, 31.34], [-3.64, 1.65, 29.58], [-7.64, 3.65, 29.58], [-4.68, 2.2, 29.6], [-8.67, -0.94, 29.67], [-6.19, -3.42, 29.57], [-11.13, -3.33, 29.5], [-7.27, 0.68, 27.61], [-8.63, -3.28, 27.81], [-8.14, -5.75, 26.49], [-9.91, -1.18, 26.45], [-6.98, -5.66, 26.56]], "largest_force_eV_per_A": 0.07}, "notes_on_the_results": {"warnings": ["RbN₃'s bare levels, and so the dipole, are those of its partly filled plane, and may be far from a real surface's. So may the line-up, where the crystals hardly bond.", "The joined cell has rearranged, moving an atom of N in RbN₃ by 1.9 Å, and another search could end elsewhere."]}, "run_times": ["structure search with the learned potential PET-MAD and D3 (205 atoms): 788 s on 16 vCPUs (Intel Xeon).", "r²SCAN+rVV10 potentials and edges of a bulk crystal in our DFT code, 2 runs (5 to 8 atoms): 7 to 17 s each on 16 vCPUs (AMD EPYC, Intel Xeon).", "HSE06 band edges of a bulk crystal in our DFT code, 2 runs (5 to 8 atoms): 7 to 19 s each on 16 vCPUs (AMD EPYC, Intel Xeon).", "r²SCAN+rVV10 relaxation of a slab in our DFT code, 7 runs (80 to 205 atoms): 60 to 1,789 s each on 16 vCPUs (Intel Xeon).", "r²SCAN+rVV10 single point of a slab in our DFT code, 3 runs (205 atoms): 192 to 374 s each on 60 vCPUs (AMD EPYC, Intel Xeon).", "r²SCAN+rVV10 single point of a slab in our DFT code, 4 runs (80 to 125 atoms): 73 to 218 s each on 16 vCPUs (Intel Xeon)."]}